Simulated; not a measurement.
{"series": "Competing phases: perovskite ATiO₃ with 1 Sr for A and 1 Hf for Ti in 8 formula units, with its cations in a quasi-random order, stress-free", "what_changes": "A", "about": "These values are gathered from the members' own records, and the series may have further members that aren't given here. A pair of members is compared in the methods that have both. The methods disagree on it if two put it in opposite orders, each by more than any stated margin, and it's otherwise too close to tell if one is within that margin. Signs are counted likewise. A percentage is null where the mean size is within the margin. Agreement between methods doesn't show that they're right.", "quantities": [{"quantity": "its energy over the compounds into which it could split, in meV per formula unit", "methods_and_checks": ["DFT in VASP at 0 K, in small ordered cells, from structures that the learned potential PET-MAD proposed. Each functional has its own relaxations, but for HSE06, which is on the r²SCAN+rVV10 structures. For such cells it has no check against measurements. A doped cell is one arrangement in one shape of cell, either of which can decide the sign of a change."], "members": [{"member": "Ba", "r²SCAN+rVV10": -6.5, "PBEsol": 2.1, "LDA": 7.0, "HSE06": -9.9}, {"member": "Ca", "r²SCAN+rVV10": 58.6, "PBEsol": 55.2, "LDA": 60.5, "HSE06": 54.3}], "agreement": {"margin": 1.5, "all methods": {"on_each_member's_sign": {"agree": 1, "disagree": 1}, "on_each_pair's_order": {"agree": 1, "disagree": 0}}, "PBEsol against r²SCAN+rVV10": {"on_each_member's_sign": {"agree": 1, "disagree": 1}, "on_each_pair's_order": {"agree": 1, "disagree": 0}, "mean_difference": 2.6, "mean_absolute_difference_as_percent_of_the_mean_size": 18.4, "mean_absolute_difference_in_changes_between_members_as_percent_of_their_mean_size": 18.4}, "LDA against r²SCAN+rVV10": {"on_each_member's_sign": {"agree": 1, "disagree": 1}, "on_each_pair's_order": {"agree": 1, "disagree": 0}, "mean_difference": 7.7, "mean_absolute_difference_as_percent_of_the_mean_size": 23.7, "mean_absolute_difference_in_changes_between_members_as_percent_of_their_mean_size": 17.8}, "HSE06 against r²SCAN+rVV10": {"on_each_member's_sign": {"agree": 2, "disagree": 0}, "on_each_pair's_order": {"agree": 1, "disagree": 0}, "mean_difference": -3.85, "mean_absolute_difference_as_percent_of_the_mean_size": 11.8, "mean_absolute_difference_in_changes_between_members_as_percent_of_their_mean_size": 1.4}}}]}